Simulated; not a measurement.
{"title": "Ordered monolayers of R–OH (R = phenyl) on bare Ru(0001)", "method": "Plane-wave PAW DFT in VASP 6.6.1, at 0 K with no vibrations. rev-vdW-DF2 relaxed the structures, and r²SCAN+rVV10, optB88-vdW and BEEF-vdW are single points on those. The three vdW-DFs use VASP's recommended PAW datasets at 500 eV, and r²SCAN+rVV10 harder ones at 600 eV. The single points have real-space projectors, a dipole correction and on a metal a finer mesh of k-points than the relaxations. Smearing is Gaussian, of 0.15 eV on a metal and otherwise 0.03, and energies are extrapolated to none. At each density, rigid molecules with extended chains were packed from random starts, the learned potential PET-MAD-S with D3 relaxed and varied the best of those, and DFT relaxed the lowest few. The free molecule is the lowest of up to four conformers, with its chain extended. Where a layer seemed to lie too high it had a further start, which was built from a like layer with another tail or on a like face, or came from a longer search on the potential. Further searches started with a ring lying flat on the face, and at each density also with an upright molecule beside it. That one was free to leave the face.", "known_errors": "This kind of calculation missed our marks against measured monolayers, each of which was compared at its measured density, or else at the one with the lowest energy per molecule. For 33 layers the change of work function was off by 0.5 to 0.6 eV (69 to 87%, by the functional), mostly too negative, which is about as poor as guessing one value. Only 8 of those were measured from a clean face, and there rev-vdW-DF2 was off by 0.4 eV (56%). The tilts of 22 were off by 23° (109%), mostly too large. The thicknesses of 13 were off by 18%, and the densities of 18 by 19%, both mostly too small. The energies are unchecked. A second, harder search of 55 random layers found a packing over 0.1 eV lower for 3 of them, by up to 0.3 eV (16%). It moved their changes of work function, which depend strongly on the packing, by about 0.14 eV (12%) on average, and by up to 1.6 eV. Finer k-points moved 16 layers' energies by at most 0.02 eV (0.3% on average). The layer is a perfect crystal with at most three molecules in its cell, on a flat face. So small a cell can space the heads unevenly, which overstates a layer's crowding. A real layer has disordered chains, domains and pinholes, and may rebuild the face, as thiolates do on Cu, Ag and Au by binding adatoms. The search started from the stated form of the head, with acidic protons free to move, so another form may be lower. No barrier to forming the layer, or to its falling apart, was calculated. The energies leave out the entropy that a gas loses on binding, and any solvent, so they don't by themselves say which density forms. ", "face": {"name": "bare Ru(0001)", "made": "The slab was cut from the bulk crystal, with 4 atomic layers. The lowest 2 are held at the bulk's places. It keeps the lattice constants of r²SCAN+rVV10, and was relaxed again in each layer's own cell."}, "molecule": {"formula": "C₆H₆O", "smiles": "Oc1ccccc1", "R": "phenyl"}, "equation": "R–OH → RO* + ½ H₂", "notation": "* marks what is on the face, and a negative energy is downhill from the clean face and the gas. A tilt is from the face's normal, and the thickness runs from the clean face's highest atom to each molecule's highest, both other than H, and is averaged over the cell's molecules. The change of work function is that of the vacuum level over the face, against that under the slab.", "layers": [{"molecules_per_nm²": 4.54, "area_per_molecule_Å²": 22.0, "molecules_in_the_cell": 2, "k_points": "5×9", "energy_of_the_equation_per_molecule_eV": {"rev-vdW-DF2": -1.03, "r²SCAN+rVV10": -1.19, "optB88-vdW": -1.12, "BEEF-vdW": -0.39}, "energy_per_area_in_rev-vdW-DF2_eV_per_nm²": -4.7, "change_of_work_function_eV": {"rev-vdW-DF2": -1.35, "r²SCAN+rVV10": -1.29, "optB88-vdW": -1.29, "BEEF-vdW": -1.14}, "work_function_of_the_clean_slab_eV": {"rev-vdW-DF2": 5.33, "r²SCAN+rVV10": 5.16, "optB88-vdW": 5.32, "BEEF-vdW": 5.23}, "tilt_of_each_tail_degrees": [71, 6], "thickness_Å": 4.9, "each_molecule's_bonds_to_the_face_Å": ["O–Ru 2.06, C–Ru 2.28, C–Ru 2.42", "O–Ru 2.15, O–Ru 2.19, O–Ru 2.38"], "packings_relaxed_with_the_potential": 52, "DFT's_other_packings_above_it_eV_per_molecule": [0.02, 0.05, 0.15]}, {"molecules_per_nm²": 3.97, "area_per_molecule_Å²": 25.2, "molecules_in_the_cell": 2, "k_points": "6×6", "energy_of_the_equation_per_molecule_eV": {"rev-vdW-DF2": -1.73, "r²SCAN+rVV10": -1.95, "optB88-vdW": -1.71, "BEEF-vdW": -0.95}, "energy_per_area_in_rev-vdW-DF2_eV_per_nm²": -6.9, "change_of_work_function_eV": {"rev-vdW-DF2": -1.42, "r²SCAN+rVV10": -1.38, "optB88-vdW": -1.37, "BEEF-vdW": -1.2}, "work_function_of_the_clean_slab_eV": {"rev-vdW-DF2": 5.36, "r²SCAN+rVV10": 5.18, "optB88-vdW": 5.33, "BEEF-vdW": 5.24}, "tilt_of_each_tail_degrees": [88, 22], "thickness_Å": 3.9, "each_molecule's_bonds_to_the_face_Å": ["O–Ru 2.10, C–Ru 2.14, C–Ru 2.16, C–Ru 2.18, C–Ru 2.44, C–Ru 2.54, C–Ru 2.57, C–Ru 2.61, C–Ru 2.64, C–Ru 2.65", "O–Ru 2.19, O–Ru 2.28"], "packings_relaxed_with_the_potential": 59, "DFT's_other_packings_above_it_eV_per_molecule": [0.08], "doubts": ["Some of these results are doubtful; see the notes after them."], "notes_on_the_results": {"doubts": ["A ring has leant over, and binds the metal through its own carbons, so its values are unlike an upright layer's, which in BEEF-vdW is often the lower."]}}, {"molecules_per_nm²": 3.17, "area_per_molecule_Å²": 31.5, "molecules_in_the_cell": 2, "k_points": "5×6", "energy_of_the_equation_per_molecule_eV": {"rev-vdW-DF2": -1.9, "r²SCAN+rVV10": -2.12, "optB88-vdW": -1.88, "BEEF-vdW": -1.19}, "energy_per_area_in_rev-vdW-DF2_eV_per_nm²": -6.0, "change_of_work_function_eV": {"rev-vdW-DF2": -1.37, "r²SCAN+rVV10": -1.34, "optB88-vdW": -1.31, "BEEF-vdW": -1.17}, "work_function_of_the_clean_slab_eV": {"rev-vdW-DF2": 5.35, "r²SCAN+rVV10": 5.17, "optB88-vdW": 5.32, "BEEF-vdW": 5.23}, "tilt_of_each_tail_degrees": [88, 17], "thickness_Å": 3.9, "each_molecule's_bonds_to_the_face_Å": ["O–Ru 2.11, C–Ru 2.16, C–Ru 2.16, C–Ru 2.21, C–Ru 2.47, C–Ru 2.55, C–Ru 2.57, C–Ru 2.62, C–Ru 2.65, C–Ru 2.65", "O–Ru 2.17, O–Ru 2.21, O–Ru 2.31"], "packings_relaxed_with_the_potential": 51, "doubts": ["Some of these results are doubtful; see the notes after them."], "notes_on_the_results": {"doubts": ["A ring has leant over, and binds the metal through its own carbons, so its values are unlike an upright layer's, which in BEEF-vdW is often the lower."]}}], "between_the_densities": {"molecules_per_nm²_with_the_lowest_energy_per_molecule": {"rev-vdW-DF2": 3.17, "r²SCAN+rVV10": 3.17, "optB88-vdW": 3.17, "BEEF-vdW": 3.17}, "one_density_is_within_0.05_eV_of_the_lowest_in_every_method": true, "energy_of_each_added_molecule_eV": {"from 3.17 to 3.97 per nm²": {"rev-vdW-DF2": -1.0, "r²SCAN+rVV10": -1.3, "optB88-vdW": -1.0, "BEEF-vdW": 0.0}, "from 3.97 to 4.54 per nm²": {"rev-vdW-DF2": 3.9, "r²SCAN+rVV10": 4.1, "optB88-vdW": 3.0, "BEEF-vdW": 3.5}}, "note": "An added molecule's energy is a small difference between two layers, which magnifies their errors several times."}, "structure_of_one_layer": {"molecules_per_nm²": 3.97, "cell_Å": [[-6.742, -2.336, 0.0], [1.348, -7.007, 0.0], [0.0, 0.0, 30.0]], "atoms_Å": ["Ru -4.05 -5.45 1.00 held", "Ru -2.70 -6.23 3.13 held", "Ru -4.04 -5.45 5.27", "Ru -2.69 -6.23 7.30", "Ru -5.39 -3.11 1.00 held", "Ru -4.05 -3.89 3.13 held", "Ru -5.41 -3.12 5.26", "Ru -4.05 -3.91 7.30", "Ru -1.35 -5.45 1.00 held", "Ru 0.00 -6.23 3.13 held", "Ru -1.34 -5.45 5.27", "Ru -0.01 -6.24 7.38", "Ru -2.70 -3.11 1.00 held", "Ru -1.35 -3.89 3.13 held", "Ru -2.70 -3.11 5.26", "Ru -1.38 -3.91 7.34", "Ru -2.70 -7.79 1.00 held", "Ru -2.70 -1.56 3.13 held", "Ru -2.71 -7.79 5.26", "Ru -2.77 -1.55 7.34", "Ru 0.00 -3.11 1.00 held", "Ru -5.39 -6.23 3.13 held", "Ru -0.00 -3.12 5.24", "Ru -5.35 -6.24 7.37", "Ru -1.35 -0.78 1.00 held", "Ru 0.00 -1.56 3.13 held", "Ru -1.36 -0.78 5.30", "Ru -0.00 -1.57 7.36", "Ru -5.39 -7.79 1.00 held", "Ru -4.05 -8.56 3.13 held", "Ru -5.41 -7.79 5.28", "Ru -4.01 -8.58 7.32", "O -0.04 -6.02 9.47", "C 0.01 -4.70 9.44", "C 1.30 -4.06 9.50", "C 1.41 -2.63 9.44", "C 0.23 -1.79 9.52", "C -1.04 -2.43 9.52", "C -1.20 -3.87 9.49", "H 2.12 -4.66 9.91", "H 2.38 -2.19 9.71", "H 0.30 -0.77 9.91", "H -1.89 -1.82 9.85", "H -2.09 -4.30 9.95", "O -4.15 -2.00 9.11", "C -4.12 -1.47 10.37", "C -4.33 -2.30 11.49", "C -4.29 -1.76 12.78", "C -4.03 -0.40 12.98", "C -3.81 0.42 11.87", "C -3.86 -0.11 10.58", "H -4.52 -3.36 11.36", "H -4.46 -2.42 13.63", "H -4.00 0.01 13.99", "H -3.59 1.48 12.01", "H -3.64 0.52 9.71"]}, "run_times": ["rev-vdW-DF2 relaxation of a molecule in VASP, with the learned potential PET-MAD-S choosing the steps (13 atoms): 161 s on 32 vCPUs (AMD EPYC).", "single points of a molecule in VASP, in rev-vdW-DF2, optB88-vdW, BEEF-vdW (13 atoms): 359 s on 32 vCPUs (AMD EPYC).", "single points of a molecule in VASP, in r²SCAN+rVV10 (13 atoms): 249 s on 32 vCPUs (AMD EPYC).", "rev-vdW-DF2 relaxation of a molecule in VASP, with the learned potential PET-MAD-S choosing the steps (2 atoms): 160 s on 8 vCPUs (AMD EPYC).", "single points of a molecule in VASP, in rev-vdW-DF2, optB88-vdW, BEEF-vdW (2 atoms): 206 s on 8 vCPUs (AMD EPYC).", "single points of a molecule in VASP, in r²SCAN+rVV10 (2 atoms): 183 s on 8 vCPUs (AMD EPYC).", "search over packings with the learned potential PET-MAD-S and D3, 7 runs (52 to 64 atoms): 225 to 347 s each on 32 vCPUs (AMD EPYC, Intel Xeon).", "rev-vdW-DF2 relaxation in VASP, with the learned potential PET-MAD-S choosing the steps, 10 runs (52 to 64 atoms): 776 to 7,042 s each on 32 vCPUs (AMD EPYC, Intel Xeon).", "rev-vdW-DF2 relaxation in VASP, with the learned potential PET-MAD-S choosing the steps, 12 runs (20 to 40 atoms): 1,092 to 5,004 s each on 16 vCPUs (AMD EPYC, Intel Xeon).", "single points in VASP, in rev-vdW-DF2, optB88-vdW, BEEF-vdW, 4 runs (52 to 64 atoms): 2,195 to 6,118 s each on 32 vCPUs (AMD EPYC, Intel Xeon).", "single points in VASP, in rev-vdW-DF2, optB88-vdW, BEEF-vdW, 4 runs (28 to 40 atoms): 2,491 to 7,009 s each on 16 vCPUs (AMD EPYC, Intel Xeon).", "single points in VASP, in r²SCAN+rVV10, 6 runs (28 to 64 atoms): 3,014 to 8,623 s each on 32 vCPUs (AMD EPYC, Intel Xeon).", "single points in VASP, in rev-vdW-DF2, with spin, 3 runs (52 to 64 atoms): 667 to 1,313 s each on 32 vCPUs (Intel Xeon).", "search over packings with the learned potential PET-MAD-S and D3, 2 runs (32 atoms): 134 to 268 s each on 16 vCPUs (AMD EPYC, Intel Xeon)."]}